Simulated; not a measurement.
{"material": "P6₃mc CdSe(11-20) on Pbca HfO₂(010)", "family": "junctions of semiconductors and insulators", "design": {"substrate": "HfO2 Pbca", "film": "CdSe", "fit": 1}, "method": "One abrupt interface between two stoichiometric slabs in vacuum, at 0 K, with the film strained to the substrate. Indices are on the axes of each space group's standard setting. Each crystal was relaxed beforehand in r²SCAN+rVV10 in VASP. The learned potential PET-MAD ranked its faces and endings, and with D3 chose the arrangement, and but for magnetic metals and some other magnets set the film's thinning and inner displacements and each slab's far face, which DFT holds as they are. r²SCAN+rVV10 in our DFT code (PAW, 480 eV, dipole correction) relaxed up to 6 Å on each side of the interface, and the same atoms of each slab alone, for up to three pairs of endings. The values are those of the pair with the highest work of separation less the cost of its two cuts, which is the potential's less what the bare slabs gain in DFT. Band edges are those of the unstrained bulk crystals in HSE06, plus any spin–orbit shift from r²SCAN in VASP, lined up by the atoms' potentials in each slab's middle, and followed to the interface along any field there.", "check_against_measurements": {"summary": "The valence offsets were compared with published measurements on 103 pairs, whatever face was measured, and the conduction offsets on 40, many of them derived from measured gaps. They were 0.91 and 0.93 eV off (root mean square). Half of the valence offsets were within 0.38 eV, but 19 missed by over 1 eV, and the worst by 3.9 eV. Sorted afterwards, those with a face that is said to be made neutral by a partly filled plane, or with a warning of a field, did no better than predicting no change, and those with a gap of over 6 eV were about 1.2 eV off. The work and the dipole are unchecked. About a fifth of the library was added after this comparison: most of its magnets, ordered alloys and semimetals, every crystal of over 24 atoms, and those with Pr, Nd or a noble gas.", "properties": {"valence offset": {"bar": "missed, with a mean error in a change of 0.92 eV, against a bar of 0.35 and 1.76 for predicting no change", "least_change_taken_as_resolved": "0.95 eV"}, "conduction offset": {"bar": "missed, with a mean error in a change of 0.70 eV, against a bar of 0.35 and 1.42 for predicting no change", "least_change_taken_as_resolved": "0.95 eV"}}}, "warnings": ["Nothing tests how far the two crystals would react in time, or whether this interface could be grown. Other faces, endings or oxygen contents can give very different values."], "substrate": {"formula": "HfO2", "space_group": "Pbca", "lattice_lengths_A": [5.037, 9.968, 5.214], "face": "(010)", "cells_in_the_ending": 1, "outer_planes_before_relaxing": "O₂, Hf₂ at 0.9 Å, O₂ at 1.8 Å, O₂ at 2.3 Å", "on_the_relaxed_bare_face": "each element's outermost atom lies at a depth of 0.0 Å for O and 1.0 Å for Hf", "hse06_gap_eV": 6.01, "r2scan_rvv10_gap_without_spin_orbit_coupling_eV": 4.88, "spin_orbit_coupling_included": true, "bare_ionisation_energy_eV": 8.65, "bare_electron_affinity_eV": 2.64}, "film": {"formula": "CdSe", "space_group": "P6_3mc", "lattice_lengths_A": [4.328, 4.328, 7.049], "face": "(11-20)", "cells_in_the_ending": 1, "outer_planes_before_relaxing": "Cd₂Se₂, Cd₂Se₂ at 2.2 Å", "on_the_relaxed_bare_face": "each element's outermost atom lies at a depth of 0.0 Å for Se and 0.7 Å for Cd", "note": "The lattice lengths are the unstrained crystal's, and the bare levels the strained film's.", "hse06_gap_eV": 1.46, "r2scan_rvv10_gap_without_spin_orbit_coupling_eV": 1.08, "spin_orbit_coupling_included": true, "bare_ionisation_energy_eV": 6.12, "bare_electron_affinity_eV": 4.67}, "fit": "1 cell of CdSe(11-20) on 2 of HfO₂(010), with [0001] along [10-1], in 52.5 Å² and 140 atoms; the film is strained by +3.3% and −3.8% in the plane and +0.6% along its normal", "values": {"valence_offset_eV": 2.41, "conduction_offset_eV": -2.15, "work_of_separation_J_per_m2": 0.97, "shortest_distance_across_A": 2.22, "interface_dipole_eV": -0.12, "alignment": "straddling (type I), with the lower conduction edge in CdSe and the higher valence edge in CdSe"}, "standard_errors": {}, "definitions": {"valence_offset_eV": "The film's valence edge less the substrate's.", "conduction_offset_eV": "The film's conduction edge less the substrate's.", "work_of_separation_J_per_m2": "The energy to part the interface into two relaxed slabs, with the film still strained.", "shortest_distance_across_A": "The shortest distance between an atom of the substrate and one of the film.", "interface_dipole_eV": "How far joining raises the film's levels against the substrate's, from where a common vacuum level puts them."}, "search": ["the learned potential PET-MAD, with D3's dispersion, relaxed 32 placings, and has a work of separation of 1.00 J/m² for this one", "HfO₂ ends, before relaxing and in one cell of its face, in O₂, Hf₂ at 0.9 Å, O₂ at 1.8 Å, O₂ at 2.3 Å", "CdSe ends, before relaxing and in one cell of its face, in Cd₂Se₂, Cd₂Se₂ at 2.2 Å"], "other_endings": [], "bonding": "shortest distance across 2.22 Å (Cd–O, the film's atom first); contacts within 1.17 times their covalent radii and 0.7 Å of both atoms' shortest: Cd–O 3.8 per nm² at 2.22–2.27 Å, Se–Hf 3.8 per nm² at 2.89–2.92 Å", "structure": {"cell_A": [[5.037, 5.214, 0.0], [-5.037, 5.214, 0.0], [0.0, 0.0, 56.0]], "symbols": "O O Hf Hf O O O O Hf Hf O O O O Hf Hf O O O O Hf Hf O O O O Hf Hf O O O O Hf Hf O O O O Hf Hf O O O O Hf Hf O O O O Hf Hf O O O O Hf Hf O O O O Hf Hf O O O O Hf Hf O O O O Hf Hf O O O O Hf Hf O O O O Hf Hf O O O O Hf Hf O O Cd Cd Se Se Cd Cd Se Se Cd Cd Se Se Cd Cd Se Se Cd Cd Se Se Cd Cd Se Se Cd Cd Se Se Cd Cd Se Se Cd Cd Se Se Cd Cd Se Se Cd Cd Se Se", "substrate_atoms": 96, "positions_from_the_learned_potential_A": [[-0.46, 9.62, 6.58], [2.06, 3.42, 6.58], [-1.35, 8.16, 7.58], [1.17, 4.88, 7.58], [-2.55, 6.41, 8.39], [-0.03, 1.41, 8.39], [2.56, 3.92, 9.0], [0.04, 9.11, 9.01], [1.27, 2.38, 9.84], [-1.25, 5.45, 9.84], [0.63, 0.66, 10.78], [-1.88, 7.16, 10.78], [3.17, 4.57, 11.6], [0.65, 3.25, 11.6], [-1.23, 8.0, 12.54], [1.29, 5.03, 12.54], [-0.01, 6.46, 13.45], [-2.53, 6.58, 13.45], [0.01, 3.97, 13.92], [2.53, 3.85, 13.92], [1.23, 2.42, 14.84], [-1.29, 5.4, 14.84], [-3.18, 5.86, 15.77], [-0.66, 7.18, 15.77], [4.37, 4.57, 16.59], [1.86, 3.25, 16.59], [-1.29, 8.0, 17.52], [1.23, 5.03, 17.52], [-2.51, 6.46, 18.44], [0.01, 1.36, 18.44], [2.51, 3.97, 18.91], [-0.01, 9.06, 18.91], [1.29, 2.42, 19.82], [-1.23, 5.4, 19.82], [-4.39, 5.87, 20.77], [-1.87, 7.18, 20.76], [3.16, 4.56, 21.59], [0.63, 3.27, 21.57], [-1.24, 8.03, 22.51], [1.26, 4.99, 22.53], [0.03, 6.52, 23.4], [-2.49, 6.53, 23.39], [-0.02, 3.99, 23.98], [2.5, 3.79, 23.94], [1.22, 2.28, 24.92], [-1.33, 5.5, 24.75], [-2.89, 6.05, 25.83], [-0.39, 6.89, 25.86], [-0.46, 4.41, 6.58], [-2.98, 3.42, 6.58], [-1.35, 2.94, 7.58], [-3.86, 4.88, 7.58], [2.49, 6.41, 8.39], [-0.03, 6.62, 8.39], [-2.48, 3.92, 9.0], [0.04, 3.9, 9.01], [1.27, 7.59, 9.84], [3.79, 5.45, 9.84], [0.63, 5.87, 10.78], [3.15, 7.16, 10.78], [-1.86, 4.57, 11.6], [0.65, 8.46, 11.6], [-1.23, 2.79, 12.54], [-3.75, 5.03, 12.54], [-0.01, 1.24, 13.45], [2.51, 6.58, 13.45], [0.01, 9.19, 13.92], [-2.51, 3.85, 13.92], [1.23, 7.64, 14.84], [3.75, 5.4, 14.84], [1.86, 5.86, 15.77], [-0.66, 1.96, 15.77], [-0.66, 4.57, 16.59], [1.86, 8.47, 16.59], [-1.29, 2.79, 17.52], [-3.81, 5.03, 17.52], [2.53, 6.46, 18.44], [0.01, 6.58, 18.44], [-2.53, 3.97, 18.91], [-0.01, 3.85, 18.91], [1.29, 7.64, 19.82], [3.81, 5.4, 19.82], [0.65, 5.87, 20.78], [-1.86, 1.97, 20.76], [-1.88, 4.57, 21.58], [0.63, 8.49, 21.57], [-1.23, 2.83, 22.51], [-3.76, 5.0, 22.52], [0.04, 1.31, 23.41], [2.54, 6.55, 23.34], [-0.01, 9.2, 23.96], [-2.53, 3.82, 23.94], [1.23, 7.54, 24.83], [3.69, 5.47, 24.67], [2.11, 6.0, 25.73], [-0.41, 1.53, 25.87], [0.76, 6.29, 48.73], [-0.65, 2.56, 48.72], [-3.04, 3.22, 49.4], [1.42, 3.9, 49.42], [2.73, 3.7, 47.16], [-3.19, 4.58, 47.16], [4.51, 5.73, 47.07], [-1.27, 6.48, 47.07], [0.21, 6.33, 44.88], [-0.64, 2.0, 44.87], [2.0, 8.31, 44.94], [1.24, 3.89, 44.94], [2.7, 3.71, 42.74], [-3.17, 4.57, 42.74], [4.51, 5.67, 42.74], [-1.31, 6.48, 42.74], [0.18, 6.31, 40.57], [-0.65, 1.96, 40.56], [1.99, 8.27, 40.56], [1.21, 3.88, 40.56], [2.7, 3.71, 38.39], [-3.17, 4.57, 38.39], [4.51, 5.67, 38.39], [-1.31, 6.48, 38.39], [0.18, 6.31, 36.21], [-0.65, 1.96, 36.21], [1.99, 8.27, 36.21], [1.21, 3.88, 36.21], [2.7, 3.71, 34.03], [-3.17, 4.57, 34.03], [4.51, 5.67, 34.03], [-1.31, 6.48, 34.03], [0.25, 6.31, 31.91], [-0.69, 2.05, 31.93], [1.96, 8.35, 31.82], [1.24, 3.86, 31.83], [2.73, 3.58, 29.62], [-3.24, 4.75, 29.66], [4.39, 5.66, 29.81], [-1.2, 6.43, 29.71], [0.59, 6.25, 27.78], [-0.84, 2.21, 27.93], [-3.13, 3.33, 27.48], [1.25, 3.72, 27.46]], "relaxed_positions_A": [[-0.46, 9.62, 6.58], [2.06, 3.42, 6.58], [-1.35, 8.16, 7.58], [1.17, 4.88, 7.58], [-2.55, 6.41, 8.39], [-0.03, 1.41, 8.39], [2.56, 3.92, 9.0], [0.04, 9.11, 9.01], [1.27, 2.38, 9.84], [-1.25, 5.45, 9.84], [0.63, 0.66, 10.78], [-1.88, 7.16, 10.78], [3.17, 4.57, 11.6], [0.65, 3.25, 11.6], [-1.23, 8.0, 12.54], [1.29, 5.03, 12.54], [-0.01, 6.46, 13.45], [-2.53, 6.58, 13.45], [0.01, 3.97, 13.92], [2.53, 3.85, 13.92], [1.23, 2.42, 14.84], [-1.29, 5.4, 14.84], [-3.18, 5.86, 15.77], [-0.66, 7.18, 15.77], [4.37, 4.57, 16.59], [1.86, 3.25, 16.59], [-1.29, 8.0, 17.52], [1.23, 5.03, 17.52], [-2.51, 6.46, 18.44], [0.01, 1.36, 18.44], [2.51, 3.97, 18.91], [-0.01, 9.06, 18.91], [1.29, 2.42, 19.82], [-1.23, 5.4, 19.82], [-4.37, 5.86, 20.76], [-1.86, 7.18, 20.75], [3.17, 4.57, 21.58], [0.65, 3.27, 21.56], [-1.24, 8.02, 22.5], [1.26, 4.99, 22.53], [0.03, 6.51, 23.38], [-2.48, 6.53, 23.37], [-0.02, 3.99, 23.96], [2.51, 3.79, 23.93], [1.23, 2.29, 24.91], [-1.32, 5.51, 24.75], [-2.91, 6.04, 25.8], [-0.41, 6.91, 25.84], [-0.46, 4.41, 6.58], [-2.98, 3.42, 6.58], [-1.35, 2.94, 7.58], [-3.86, 4.88, 7.58], [2.49, 6.41, 8.39], [-0.03, 6.62, 8.39], [-2.48, 3.92, 9.0], [0.04, 3.9, 9.01], [1.27, 7.59, 9.84], [3.79, 5.45, 9.84], [0.63, 5.87, 10.78], [3.15, 7.16, 10.78], [-1.86, 4.57, 11.6], [0.65, 8.46, 11.6], [-1.23, 2.79, 12.54], [-3.75, 5.03, 12.54], [-0.01, 1.24, 13.45], [2.51, 6.58, 13.45], [0.01, 9.19, 13.92], [-2.51, 3.85, 13.92], [1.23, 7.64, 14.84], [3.75, 5.4, 14.84], [1.86, 5.86, 15.77], [-0.66, 1.96, 15.77], [-0.66, 4.57, 16.59], [1.86, 8.47, 16.59], [-1.29, 2.79, 17.52], [-3.81, 5.03, 17.52], [2.53, 6.46, 18.44], [0.01, 6.58, 18.44], [-2.53, 3.97, 18.91], [-0.01, 3.85, 18.91], [1.29, 7.64, 19.82], [3.81, 5.4, 19.82], [0.66, 5.86, 20.76], [-1.84, 1.98, 20.74], [-1.87, 4.57, 21.57], [0.65, 8.48, 21.57], [-1.22, 2.82, 22.5], [-3.76, 5.0, 22.52], [0.04, 1.3, 23.39], [2.55, 6.55, 23.32], [-0.01, 9.2, 23.94], [-2.52, 3.81, 23.92], [1.24, 7.54, 24.82], [3.71, 5.47, 24.67], [2.09, 5.99, 25.69], [-0.44, 1.59, 25.84], [0.71, 6.29, 48.73], [-0.7, 2.56, 48.72], [-3.09, 3.22, 49.41], [1.38, 3.9, 49.43], [2.68, 3.7, 47.16], [-3.23, 4.58, 47.16], [4.47, 5.73, 47.07], [-1.31, 6.48, 47.07], [0.17, 6.32, 44.88], [-0.69, 2.0, 44.87], [1.95, 8.31, 44.94], [1.2, 3.89, 44.94], [2.65, 3.71, 42.75], [-3.22, 4.57, 42.74], [4.47, 5.67, 42.74], [-1.36, 6.48, 42.74], [0.13, 6.31, 40.57], [-0.7, 1.96, 40.57], [1.95, 8.27, 40.57], [1.16, 3.88, 40.57], [2.65, 3.71, 38.39], [-3.22, 4.57, 38.39], [4.47, 5.67, 38.39], [-1.36, 6.48, 38.39], [0.13, 6.31, 36.21], [-0.7, 1.96, 36.21], [1.95, 8.27, 36.21], [1.16, 3.88, 36.21], [2.65, 3.71, 34.04], [-3.22, 4.57, 34.04], [4.47, 5.67, 34.04], [-1.36, 6.48, 34.04], [0.19, 6.31, 31.91], [-0.73, 2.03, 31.93], [1.91, 8.34, 31.82], [1.19, 3.85, 31.84], [2.69, 3.58, 29.64], [-3.27, 4.74, 29.68], [4.35, 5.67, 29.8], [-1.25, 6.43, 29.71], [0.57, 6.27, 27.79], [-0.88, 2.22, 27.92], [-3.18, 3.36, 27.45], [1.22, 3.73, 27.45]], "largest_force_eV_per_A": 0.063}, "run_times": ["structure search with the learned potential PET-MAD and D3 (140 atoms): 382 s on 16 vCPUs (AMD EPYC).", "r²SCAN+rVV10 potentials and edges of a bulk crystal in our DFT code, 2 runs (4 to 24 atoms): 6 to 12 s each on 16 vCPUs (AMD EPYC, Intel Xeon).", "HSE06 band edges of a bulk crystal in our DFT code (24 atoms): 25 s on 60 vCPUs (AMD EPYC).", "HSE06 band edges of a bulk crystal in our DFT code (4 atoms): 26 s on 16 vCPUs (Intel Xeon).", "r²SCAN+rVV10 relaxation of a slab in our DFT code, 3 runs (44 to 140 atoms): 21 to 305 s each on 16 vCPUs (AMD EPYC, Intel Xeon).", "r²SCAN+rVV10 single point of a slab in our DFT code, 3 runs (44 to 140 atoms): 44 to 351 s each on 16 vCPUs (AMD EPYC, Intel Xeon)."]}